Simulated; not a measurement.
{"formula": "Rb2FeTe3O12", "space_group": "R-3m", "property": "magnetic ground state among collinear orders", "method": {"name": "r²SCAN", "program": "dft", "known_error": "On insulators without a U in our tests, it told rightly whether a magnet has a net moment or is an antiferromagnet in 124 of 135, missed measured ordered moments by 0.4 μB on average, and gave an order to 9 of 22 that really have none. Its competing phases and elements may have used any of our builds. Put on one zero, their energies agreed within 0.13 meV per atom in nine of ten, but about one magnetic run in fifty ended in another state."}, "notes": ["The moments are spins alone, and a site's is that within a sphere whose radius is about 0.4 of its atom's shortest bond.", "A label such as O1 counts that element's sites, in the structure's order.", "The values with spin–orbit coupling rest on a further run, with no atom moved and the spins started along c. All the others leave it out."], "caution": "Some of these results are doubtful; see the notes after them.", "structure": {"cell": {"a": 7.174, "c": 17.195}, "sites": [["Rb", "6c", 0, 0, 0.3694], ["Fe", "3a", 0, 0, 0], ["Te", "9d", 0.5, 0, 0.5], ["O", "18h", 0.1285, 0.8715, 0.939], ["O", "18h", 0.1314, 0.8686, 0.1939]], "relaxed_in": "r²SCAN", "starting_structure": "a guess, made by putting other elements into another crystal's structure, and relaxing or resizing it with learned potentials"}, "values": {"magnetic_order": "antiferromagnetic", "kind_of_order_is_decided_in_this_method": true, "net_moment_μB_per_formula_unit": 0.0, "site_moments_μB": {"Fe": [3.11, -3.11], "O1": [0.08, -0.08, 0.02, -0.02]}, "with_spin_orbit": {"sizes_of_spin_moments_μB": {"Fe": 3.1}}, "without_it_on_the_same_k_points": {"sizes_of_spin_moments_μB": {"Fe": 3.11}}, "list_of_orders": [{"order": "the ground state's order (spins opposed in all of the Fe–Fe pairs at 6.98 Å, all at 7.12 Å and none at 7.16 Å)", "energy_meV_per_magnetic_atom": -8.2}, {"order": "spins opposed in none of the Fe–Fe pairs at 6.98 Å, all at 7.12 Å and all at 7.16 Å", "energy_meV_per_magnetic_atom": -6.1}, {"order": "spins opposed in none of the Fe–Fe pairs at 6.98 Å, half at 7.12 Å and half at 7.16 Å", "energy_meV_per_magnetic_atom": -6.1}, {"order": "spins opposed in all of the Fe–Fe pairs at 6.98 Å, none at 7.12 Å and all at 7.16 Å", "energy_meV_per_magnetic_atom": -0.4}, {"order": "parallel spins", "energy_meV_per_magnetic_atom": 0}]}, "ground_state": {"method": "r²SCAN", "program": "dft", "energy_above_hull_meV_per_atom": 0}, "notes_on_the_results": {"notes": ["By their coarse meshes of k-points, the list's energies can be several meV off.", "Spins are opposed in all of the Fe–Fe pairs at 7.07 Å and in none at 7.17 Å. The spins form alternating (001) layers, 5.7 Å apart. With its spins parallel, the net moment is 4.00 μB per formula unit, which counts the spin outside the spheres too.", "This is the lowest state found from 13 collinear starts. The list's distances and energies, per Fe, are from rougher runs with fewer k-points, on one structure close to the final one. With the two compared states relaxed and with the full k-points, this state lies 8.2 meV per Fe below parallel spins.", "The starting structure's symmetry leaves electrons in a partly filled degenerate level, so strains that split it were tried too, and led to this state. Parallel spins weren't found with the same distortion, so the small difference between the two may hold more than a coupling of the spins.", "A distortion to a lower symmetry strains the crystal by up to 1.5% and shifts atoms by up to 0.06 Å, which is averaged out in the structure that is given. Before that averaging, Fe has 6 O (2 at 1.82 and 4 at 1.96 Å).", "The ground state's band edges weren't searched for again with spin–orbit coupling, so its gap with that may be too wide.", "Without a U, the gap in r²SCAN of a compound with moments on an open d shell can be several times too narrow."]}}